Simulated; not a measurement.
{"series": "Reactions of SiH(N(CH3)2)3 in the gas: insertion at Si–H", "what_changes": "the other molecule", "about": "These values are gathered from the members' own records, and the series may have further members that aren't given here. A pair of members is compared in the methods that have both. The methods disagree on it if two put it in opposite orders, each by more than any stated margin, and it's otherwise too close to tell if one is within that margin. Signs are counted likewise. A percentage is null where the mean size is within the margin. Agreement between methods doesn't show that they're right.", "quantities": [{"quantity": "the reaction's enthalpy at 298 K, in kJ/mol", "methods_and_checks": ["Single points in def2-TZVPD in PySCF, on ωB97X-D3(BJ) structures (or in a few cases ωB97X-V's) that the learned potential OrbMol-v2 proposed, with harmonic thermal terms. Each is one reaction of free molecules in the gas, which was listed by rule, and the pair may react faster in another way. Against measurements on small molecules, ωB97M-V missed three of our five marks. Its reaction enthalpies are off by 7 kJ/mol on average (8%) in 27 cases with no transition metal, which passed, and by 20 (24%) in 14 with one, which missed. Its 16 rates of abstraction are off threefold on average, which passed. Its 12 other rates are off twentyfold, and their changes between like cases by 106%, which missed. The worst are its only two of transition metals: Ti(NMe2)4 with NH3 is ten million times too slow, for no known reason, and Fe(CO)4 with H2, which changes spin, 20,000 times too fast. Its 20 activation energies are off by 7 kJ/mol (42%), which missed. In that order CCSD(T), which lacks that Ti case, is off by 6%, 16%, elevenfold, eightfold and 21%. Four more cases have no calculated rate. Nearly all the rates are of silanes and germanes, and none is of Mo, W, Ru, Rh or Ir, nor of an exchange between centres, a silylation, an addition to an oxo or a transfer of O."], "members": [{"member": "SiH(N(CH3)2)3 + GeH2 → CH3N(CH3)Si(GeH3)(N(CH3)2)N(CH3)CH3", "note": "Its own record has doubts.", "ωB97M-V": -163.1, "PW6B95-D3(BJ)": -168.3, "PBE0-D3(BJ)": -186.0, "r²SCAN-D4": -188.7}, {"member": "SiH(N(CH3)2)3 + SiCl2 → CH3N(CH3)Si(N(CH3)2)(SiHCl2)N(CH3)CH3", "note": "Its own record has doubts.", "ωB97M-V": -133.7, "PW6B95-D3(BJ)": -146.3, "PBE0-D3(BJ)": -161.5, "r²SCAN-D4": -158.6}, {"member": "SiH(N(CH3)2)3 + SiF2 → CH3N(CH3)Si(N(CH3)2)(SiHF2)N(CH3)CH3", "note": "Its own record has doubts.", "ωB97M-V": -104.6, "PW6B95-D3(BJ)": -120.8, "PBE0-D3(BJ)": -136.7, "r²SCAN-D4": -138.6}, {"member": "SiH(N(CH3)2)3 + SiH2 → CH3N(CH3)Si(N(CH3)2)(SiH3)N(CH3)CH3", "note": "Its own record has doubts.", "ωB97M-V": -211.3, "PW6B95-D3(BJ)": -227.4, "PBE0-D3(BJ)": -240.9, "r²SCAN-D4": -243.6}], "agreement": {"margin": 4.0, "all methods": {"on_each_member's_sign": {"agree": 4, "disagree": 0}, "on_each_pair's_order": {"agree": 6, "disagree": 0}}, "PW6B95-D3(BJ) against ωB97M-V": {"on_each_member's_sign": {"agree": 4, "disagree": 0}, "on_each_pair's_order": {"agree": 6, "disagree": 0}, "mean_difference": -12.5, "mean_absolute_difference_as_percent_of_the_mean_size": 8.2, "mean_absolute_difference_in_changes_between_members_as_percent_of_their_mean_size": 10.4}, "PBE0-D3(BJ) against ωB97M-V": {"on_each_member's_sign": {"agree": 4, "disagree": 0}, "on_each_pair's_order": {"agree": 6, "disagree": 0}, "mean_difference": -28.1, "mean_absolute_difference_as_percent_of_the_mean_size": 18.3, "mean_absolute_difference_in_changes_between_members_as_percent_of_their_mean_size": 8.4}, "r²SCAN-D4 against ωB97M-V": {"on_each_member's_sign": {"agree": 4, "disagree": 0}, "on_each_pair's_order": {"agree": 6, "disagree": 0}, "mean_difference": -29.2, "mean_absolute_difference_as_percent_of_the_mean_size": 19.1, "mean_absolute_difference_in_changes_between_members_as_percent_of_their_mean_size": 9.7}}}, {"quantity": "the enthalpy of the fastest path's highest saddle over the free reactants at 298 K, in kJ/mol", "methods_and_checks": ["Single points in def2-TZVPD in PySCF, on ωB97X-D3(BJ) structures (or in a few cases ωB97X-V's) that the learned potential OrbMol-v2 proposed, with harmonic thermal terms. Each is one reaction of free molecules in the gas, which was listed by rule, and the pair may react faster in another way. Against measurements on small molecules, ωB97M-V missed three of our five marks. Its reaction enthalpies are off by 7 kJ/mol on average (8%) in 27 cases with no transition metal, which passed, and by 20 (24%) in 14 with one, which missed. Its 16 rates of abstraction are off threefold on average, which passed. Its 12 other rates are off twentyfold, and their changes between like cases by 106%, which missed. The worst are its only two of transition metals: Ti(NMe2)4 with NH3 is ten million times too slow, for no known reason, and Fe(CO)4 with H2, which changes spin, 20,000 times too fast. Its 20 activation energies are off by 7 kJ/mol (42%), which missed. In that order CCSD(T), which lacks that Ti case, is off by 6%, 16%, elevenfold, eightfold and 21%. Four more cases have no calculated rate. Nearly all the rates are of silanes and germanes, and none is of Mo, W, Ru, Rh or Ir, nor of an exchange between centres, a silylation, an addition to an oxo or a transfer of O."], "members": [{"member": "SiH(N(CH3)2)3 + GeH2 → CH3N(CH3)Si(GeH3)(N(CH3)2)N(CH3)CH3", "note": "Its own record has doubts.", "ωB97M-V": -35.1, "PW6B95-D3(BJ)": -48.6, "PBE0-D3(BJ)": -58.1, "r²SCAN-D4": -66.3}, {"member": "SiH(N(CH3)2)3 + SiCl2 → CH3N(CH3)Si(N(CH3)2)(SiHCl2)N(CH3)CH3", "note": "Its own record has doubts.", "ωB97M-V": 36.0, "PW6B95-D3(BJ)": 18.6, "PBE0-D3(BJ)": 8.5, "r²SCAN-D4": 6.2}, {"member": "SiH(N(CH3)2)3 + SiF2 → CH3N(CH3)Si(N(CH3)2)(SiHF2)N(CH3)CH3", "note": "Its own record has doubts.", "ωB97M-V": 81.4, "PW6B95-D3(BJ)": 59.5, "PBE0-D3(BJ)": 51.3, "r²SCAN-D4": 43.3}, {"member": "SiH(N(CH3)2)3 + SiH2 → CH3N(CH3)Si(N(CH3)2)(SiH3)N(CH3)CH3", "note": "Its own record has doubts.", "ωB97M-V": -67.5, "PW6B95-D3(BJ)": -84.8, "PBE0-D3(BJ)": -93.8, "r²SCAN-D4": -97.9}], "agreement": {"margin": 4.0, "all methods": {"on_each_member's_sign": {"agree": 4, "disagree": 0}, "on_each_pair's_order": {"agree": 6, "disagree": 0}}, "PW6B95-D3(BJ) against ωB97M-V": {"on_each_member's_sign": {"agree": 4, "disagree": 0}, "on_each_pair's_order": {"agree": 6, "disagree": 0}, "mean_difference": -17.5, "mean_absolute_difference_as_percent_of_the_mean_size": 31.9, "mean_absolute_difference_in_changes_between_members_as_percent_of_their_mean_size": 4.9}, "PBE0-D3(BJ) against ωB97M-V": {"on_each_member's_sign": {"agree": 4, "disagree": 0}, "on_each_pair's_order": {"agree": 6, "disagree": 0}, "mean_difference": -26.7, "mean_absolute_difference_as_percent_of_the_mean_size": 48.6, "mean_absolute_difference_in_changes_between_members_as_percent_of_their_mean_size": 4.3}, "r²SCAN-D4 against ωB97M-V": {"on_each_member's_sign": {"agree": 4, "disagree": 0}, "on_each_pair's_order": {"agree": 6, "disagree": 0}, "mean_difference": -32.4, "mean_absolute_difference_as_percent_of_the_mean_size": 58.9, "mean_absolute_difference_in_changes_between_members_as_percent_of_their_mean_size": 5.0}}}]}